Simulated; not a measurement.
{"material": "Cmc2₁ K₂Se₃(110) on R-3m RbHoSe₂(0001)", "family": "junctions of semiconductors and insulators", "design": {"substrate": "RbHoSe2", "film": "K2Se3", "fit": 1}, "method": "One abrupt interface between two stoichiometric slabs in vacuum, at 0 K, with the film strained to the substrate. Indices are on the axes of each space group's standard setting. Each crystal was relaxed beforehand in r²SCAN+rVV10 in VASP. The learned potential PET-MAD ranked its faces and endings, and with D3 chose the arrangement, and but for magnetic metals and some other magnets set the film's thinning and inner displacements and each slab's far face, which DFT holds as they are. r²SCAN+rVV10 in our DFT code (PAW, 480 eV, dipole correction) relaxed up to 6 Å on each side of the interface, and the same atoms of each slab alone, for up to three pairs of endings. The values are those of the pair with the highest work of separation less the cost of its two cuts, which is the potential's less what the bare slabs gain in DFT. Band edges are those of the unstrained bulk crystals in HSE06, plus any spin–orbit shift from r²SCAN in VASP, lined up by the atoms' potentials in each slab's middle, and followed to the interface along any field there.", "check_against_measurements": {"summary": "The valence offsets were compared with published measurements on 103 pairs, whatever face was measured, and the conduction offsets on 40, many of them derived from measured gaps. They were 0.91 and 0.93 eV off (root mean square). Half of the valence offsets were within 0.38 eV, but 19 missed by over 1 eV, and the worst by 3.9 eV. Sorted afterwards, those with a face that is said to be made neutral by a partly filled plane, or with a warning of a field, did no better than predicting no change, and those with a gap of over 6 eV were about 1.2 eV off. The work and the dipole are unchecked. About a fifth of the library was added after this comparison: most of its magnets, ordered alloys and semimetals, every crystal of over 24 atoms, and those with Pr, Nd or a noble gas.", "properties": {"valence offset": {"bar": "missed, with a mean error in a change of 0.92 eV, against a bar of 0.35 and 1.76 for predicting no change", "least_change_taken_as_resolved": "0.95 eV"}, "conduction offset": {"bar": "missed, with a mean error in a change of 0.70 eV, against a bar of 0.35 and 1.42 for predicting no change", "least_change_taken_as_resolved": "0.95 eV"}}}, "known_limit": "Where our DFT code holds a lanthanide's 4f shell in the core, it uses pslibrary's PAW files with an added f projector. That projector was set by agreement with VASP, so a repeat in VASP isn't wholly independent.", "warnings": ["The 4f electrons of Ho are held in the core, as for a trivalent atom, by pslibrary's PAW files with an added f projector that was set by agreement with VASP.", "Nothing tests how far the two crystals would react in time, or whether this interface could be grown. Other faces, endings or oxygen contents can give very different values."], "caution": "Some of these results are doubtful; see the notes after them.", "substrate": {"formula": "RbHoSe2", "space_group": "R-3m", "lattice_lengths_A": [4.176, 4.176, 23.696], "face": "(0001)", "cells_in_the_ending": 2, "outer_planes_before_relaxing": "Rb, Se₂ at 2.4 Å", "on_the_relaxed_bare_face": "each element's outermost atom lies at a depth of 0.0 Å for Rb, 2.1 Å for Se and 3.6 Å for Ho", "hse06_gap_eV": 2.56, "r2scan_rvv10_gap_without_spin_orbit_coupling_eV": 2.26, "spin_orbit_coupling_included": true, "bare_ionisation_energy_eV": 1.81, "bare_electron_affinity_eV": -0.75}, "film": {"formula": "K2Se3", "space_group": "Cmc2_1", "lattice_lengths_A": [7.626, 10.361, 7.578], "face": "(110)", "cells_in_the_ending": 1, "outer_planes_before_relaxing": "KSe, Se at 1.3 Å, KSe at 2.0 Å", "on_the_relaxed_bare_face": "each element's outermost atom lies at a depth of 0.0 Å for Se and 0.1 Å for K", "note": "The lattice lengths are the unstrained crystal's, and the bare levels the strained film's.", "hse06_gap_eV": 1.48, "r2scan_rvv10_gap_without_spin_orbit_coupling_eV": 0.92, "spin_orbit_coupling_included": true, "bare_ionisation_energy_eV": 4.57, "bare_electron_affinity_eV": 3.08}, "fit": "2 cells of K₂Se₃(110) on 6 of RbHoSe₂(0001), with [001] along [1-100], in 90.6 Å² and 152 atoms; the film is strained by −2.6% and −4.5% in the plane and +2.9% along its normal", "values": {"valence_offset_eV": -0.71, "conduction_offset_eV": -1.79, "work_of_separation_J_per_m2": 0.54, "shortest_distance_across_A": 3.12, "interface_dipole_eV": 2.04, "alignment": "staggered (type II), with the lower conduction edge in K₂Se₃ and the higher valence edge in RbHoSe₂"}, "standard_errors": {}, "definitions": {"valence_offset_eV": "The film's valence edge less the substrate's.", "conduction_offset_eV": "The film's conduction edge less the substrate's.", "work_of_separation_J_per_m2": "The energy to part the interface into two relaxed slabs, with the film still strained.", "shortest_distance_across_A": "The shortest distance between an atom of the substrate and one of the film.", "interface_dipole_eV": "How far joining raises the film's levels against the substrate's, from where a common vacuum level puts them."}, "search": ["the learned potential PET-MAD, with D3's dispersion, relaxed 32 placings, and has a work of separation of 0.61 J/m² for this one", "RbHoSe₂(0001) is made neutral by a partly filled outer plane, and ends, before relaxing and in 2 cells of its face, in Rb, Se₂ at 2.4 Å", "K₂Se₃ ends, before relaxing and in one cell of its face, in KSe, Se at 1.3 Å, KSe at 2.0 Å", "the potential has no spin, and was given Y in place of Ho"], "other_endings": [], "bonding": "shortest distance across 3.12 Å (K–Se, the film's atom first); contacts within 1.17 times their covalent radii and 0.7 Å of both atoms' shortest: K–Se 5.5 per nm² at 3.12–3.48 Å, Se–Rb 6.6 per nm² at 3.34–3.62 Å, K–Rb 2.2 per nm² at 3.72–3.94 Å", "structure": {"cell_A": [[-6.264, -3.617, 0.0], [6.264, -10.85, 0.0], [0.0, 0.0, 64.0]], "symbols": "Rb Se Se Ho Ho Se Se Rb Rb Se Se Ho Ho Se Se Rb Rb Se Se Ho Ho Se Se Rb Rb Se Se Ho Ho Se Se Rb Rb Se Se Ho Ho Se Se Rb Rb Se Se Ho Ho Se Se Rb Rb Se Se Ho Ho Se Se Rb Rb Se Se Ho Ho Se Se Rb Rb Se Se Ho Ho Se Se Rb K Se Se K Se Se K Se Se K K Se Se K Se Se K Se Se K K Se Se K Se Se K Se Se K K Se Se K Se Se K Se Se K K Se Se K Se Se K Se Se K K Se Se K Se Se K Se Se K K Se Se K Se Se K Se Se K K Se Se K Se Se K Se Se K", "substrate_atoms": 72, "positions_from_the_learned_potential_A": [[-0.02, -7.25, 7.53], [-2.1, -8.45, 9.65], [2.1, -8.43, 9.65], [2.1, -6.02, 11.21], [-0.02, -9.66, 11.22], [-0.0, -7.23, 12.8], [4.18, -7.23, 12.8], [2.09, -8.44, 15.19], [-2.09, -8.44, 15.19], [0.0, -9.64, 17.59], [2.09, -6.03, 17.59], [-2.09, -10.85, 19.14], [0.0, -7.23, 19.14], [2.09, -8.44, 20.69], [-2.09, -8.44, 20.69], [2.09, -6.03, 23.09], [0.0, -9.64, 23.09], [-0.01, -7.25, 25.48], [-2.09, -10.84, 25.49], [-2.09, -8.44, 27.12], [2.09, -8.44, 27.08], [2.1, -6.03, 28.62], [-2.12, -5.97, 28.62], [0.02, -6.94, 30.98], [-2.11, -3.63, 7.53], [-4.19, -4.83, 9.65], [0.01, -4.82, 9.65], [0.01, -2.41, 11.21], [-2.11, -6.04, 11.22], [-2.09, -3.62, 12.8], [2.09, -3.62, 12.8], [0.0, -4.82, 15.19], [-4.18, -4.82, 15.19], [-2.09, -6.03, 17.59], [0.0, -2.41, 17.59], [2.09, -3.62, 19.14], [-2.09, -3.62, 19.14], [-0.0, -4.82, 20.69], [-4.18, -4.82, 20.69], [0.0, -2.41, 23.09], [-2.09, -6.03, 23.09], [-2.06, -3.63, 25.41], [-4.15, -7.26, 25.45], [-4.17, -4.82, 26.98], [0.03, -4.83, 27.04], [0.02, -2.39, 28.5], [-4.16, -2.42, 28.5], [-2.02, -3.39, 30.78], [2.07, -10.86, 7.53], [-0.01, -12.06, 9.65], [-2.08, -1.2, 9.65], [4.19, -9.64, 11.21], [-4.2, -2.42, 11.22], [2.09, -10.85, 12.8], [-0.0, -0.0, 12.8], [4.18, -12.06, 15.19], [0.0, -12.06, 15.19], [2.09, -13.26, 17.59], [4.18, -9.64, 17.59], [6.26, -10.85, 19.14], [2.09, -10.85, 19.14], [-2.09, -1.21, 20.69], [-0.0, -12.06, 20.69], [4.18, -9.64, 23.09], [2.09, -13.26, 23.09], [2.06, -10.83, 25.45], [-0.0, -14.44, 25.41], [-0.01, -12.06, 27.05], [4.18, -12.05, 26.99], [4.17, -9.7, 28.61], [-0.0, -9.65, 28.68], [1.98, -11.11, 30.99], [1.03, -9.36, 56.29], [0.05, -6.33, 56.47], [0.8, -4.55, 55.1], [-2.23, -7.3, 54.26], [-1.37, -10.45, 54.27], [-0.56, -4.63, 53.14], [1.8, -6.89, 53.09], [-0.45, -9.3, 52.38], [-2.42, -8.66, 51.16], [1.36, -2.91, 51.05], [-1.1, -5.88, 50.04], [1.43, -8.1, 49.92], [1.85, -6.07, 48.71], [-1.2, -8.92, 48.02], [-3.53, -6.68, 47.92], [0.37, -6.24, 46.84], [2.75, -8.5, 46.76], [-2.65, -5.45, 46.05], [-1.49, -10.28, 44.84], [2.3, -4.52, 44.73], [-0.17, -7.49, 43.72], [-0.77, -4.28, 43.61], [2.78, -7.68, 42.4], [-0.27, -10.54, 41.7], [-2.6, -8.29, 41.6], [1.3, -7.85, 40.52], [0.55, -4.68, 40.44], [-1.72, -7.06, 39.74], [-3.69, -6.46, 38.53], [3.23, -6.13, 38.41], [0.92, -9.15, 37.58], [0.15, -5.92, 37.17], [0.61, -3.96, 35.83], [-2.37, -6.76, 35.19], [-1.42, -9.92, 35.55], [2.57, -9.66, 33.92], [1.78, -6.64, 34.44], [-0.78, -9.1, 33.42], [-2.79, -8.5, 32.28], [4.38, -7.65, 31.01], [-2.11, -3.93, 56.29], [3.18, -11.76, 56.47], [3.93, -9.98, 55.1], [0.9, -12.72, 54.26], [-4.5, -5.02, 54.27], [2.57, -10.06, 53.14], [-1.33, -1.47, 53.09], [-3.59, -3.87, 52.38], [-5.55, -3.24, 51.16], [4.5, -8.33, 51.05], [2.03, -11.3, 50.04], [-1.7, -2.67, 49.92], [4.98, -11.5, 48.71], [-4.33, -3.5, 48.02], [-0.39, -12.11, 47.92], [3.5, -11.67, 46.84], [-0.39, -3.07, 46.76], [0.48, -10.88, 46.05], [-4.62, -4.85, 44.84], [5.43, -9.94, 44.73], [-3.3, -2.06, 43.72], [2.36, -9.71, 43.61], [-0.35, -2.26, 42.4], [-3.4, -5.11, 41.7], [0.54, -13.72, 41.6], [-1.83, -2.43, 40.52], [3.68, -10.11, 40.44], [1.41, -12.49, 39.74], [-0.56, -11.89, 38.53], [0.09, -0.71, 38.41], [-2.25, -3.73, 37.56], [3.3, -11.39, 37.23], [3.8, -9.4, 35.98], [0.73, -12.2, 35.27], [-4.62, -4.49, 35.44], [-0.48, -4.31, 33.69], [-1.44, -1.23, 34.36], [-4.1, -3.51, 33.34], [0.2, -13.97, 32.05], [-4.6, -6.09, 31.24]], "relaxed_positions_A": [[-0.02, -7.25, 7.53], [-2.1, -8.45, 9.65], [2.1, -8.43, 9.65], [2.1, -6.02, 11.21], [-0.02, -9.66, 11.22], [0.0, -7.23, 12.8], [4.18, -7.23, 12.8], [2.09, -8.44, 15.19], [-2.09, -8.44, 15.19], [0.0, -9.64, 17.59], [2.09, -6.03, 17.59], [-2.09, -10.85, 19.14], [0.0, -7.23, 19.14], [2.09, -8.44, 20.69], [-2.09, -8.44, 20.69], [2.09, -6.03, 23.09], [0.0, -9.64, 23.09], [-0.0, -7.25, 25.52], [-2.09, -10.83, 25.53], [-2.09, -8.43, 27.1], [2.1, -8.43, 27.08], [2.11, -6.01, 28.63], [-2.12, -5.96, 28.62], [0.0, -7.02, 30.89], [-2.11, -3.63, 7.53], [-4.19, -4.83, 9.65], [0.01, -4.82, 9.65], [0.01, -2.41, 11.21], [-2.11, -6.04, 11.22], [-2.09, -3.62, 12.8], [2.09, -3.62, 12.8], [0.0, -4.82, 15.19], [-4.18, -4.82, 15.19], [-2.09, -6.03, 17.59], [0.0, -2.41, 17.59], [2.09, -3.62, 19.14], [-2.09, -3.62, 19.14], [0.0, -4.82, 20.69], [-4.18, -4.82, 20.69], [0.0, -2.41, 23.09], [-2.09, -6.03, 23.09], [-2.06, -3.63, 25.44], [-4.15, -7.25, 25.49], [-4.17, -4.8, 26.98], [0.02, -4.82, 27.03], [0.01, -2.39, 28.48], [-4.16, -2.43, 28.51], [-1.99, -3.37, 30.74], [2.07, -10.86, 7.53], [-0.01, -12.06, 9.65], [-2.08, -1.2, 9.65], [4.19, -9.64, 11.21], [-4.2, -2.42, 11.22], [2.09, -10.85, 12.8], [0.0, 0.0, 12.8], [4.18, -12.06, 15.19], [0.0, -12.06, 15.19], [2.09, -13.26, 17.59], [4.18, -9.64, 17.59], [6.26, -10.85, 19.14], [2.09, -10.85, 19.14], [-2.09, -1.21, 20.69], [0.0, -12.06, 20.69], [4.18, -9.64, 23.09], [2.09, -13.26, 23.09], [2.06, -10.82, 25.49], [-0.0, -14.44, 25.45], [-0.01, -12.07, 27.05], [4.17, -12.05, 26.98], [4.18, -9.7, 28.6], [0.01, -9.64, 28.67], [2.03, -11.06, 30.91], [1.01, -9.34, 56.3], [0.04, -6.31, 56.48], [0.79, -4.53, 55.11], [-2.24, -7.28, 54.27], [-1.38, -10.43, 54.28], [-0.57, -4.61, 53.15], [1.79, -6.87, 53.1], [-0.47, -9.28, 52.39], [-2.44, -8.64, 51.17], [1.35, -2.89, 51.06], [-1.11, -5.86, 50.05], [1.41, -8.08, 49.93], [1.84, -6.05, 48.72], [-1.21, -8.91, 48.03], [-3.54, -6.66, 47.93], [0.36, -6.22, 46.85], [2.73, -8.48, 46.77], [-2.67, -5.43, 46.06], [-1.5, -10.26, 44.85], [2.28, -4.5, 44.74], [-0.18, -7.47, 43.73], [-0.79, -4.26, 43.61], [2.77, -7.67, 42.4], [-0.28, -10.52, 41.71], [-2.61, -8.28, 41.61], [1.29, -7.84, 40.53], [0.53, -4.66, 40.45], [-1.74, -7.05, 39.74], [-3.7, -6.44, 38.53], [3.21, -6.11, 38.42], [0.93, -9.17, 37.53], [0.15, -5.95, 37.2], [0.63, -3.99, 35.88], [-2.4, -6.77, 35.2], [-1.49, -9.94, 35.57], [2.54, -9.7, 33.98], [1.74, -6.67, 34.41], [-0.8, -9.1, 33.46], [-2.81, -8.47, 32.36], [4.33, -7.51, 30.83], [-2.12, -3.91, 56.3], [3.17, -11.74, 56.48], [3.92, -9.96, 55.11], [0.89, -12.7, 54.27], [-4.52, -5.0, 54.28], [2.56, -10.04, 53.15], [-1.34, -1.45, 53.1], [-3.6, -3.85, 52.39], [-5.57, -3.22, 51.17], [4.48, -8.31, 51.06], [2.02, -11.28, 50.05], [-1.72, -2.65, 49.93], [4.97, -11.48, 48.72], [-4.34, -3.48, 48.03], [-0.41, -12.09, 47.93], [3.49, -11.65, 46.85], [-0.4, -3.05, 46.77], [0.46, -10.86, 46.06], [-4.64, -4.83, 44.85], [5.42, -9.93, 44.74], [-3.32, -2.05, 43.73], [2.35, -9.69, 43.61], [-0.36, -2.24, 42.4], [-3.41, -5.09, 41.71], [0.52, -13.7, 41.61], [-1.84, -2.41, 40.53], [3.66, -10.09, 40.45], [1.4, -12.47, 39.74], [-0.57, -11.87, 38.53], [0.08, -0.69, 38.42], [-2.23, -3.74, 37.52], [3.29, -11.42, 37.24], [3.81, -9.43, 36.0], [0.7, -12.22, 35.18], [-4.67, -4.49, 35.48], [-0.54, -4.34, 33.8], [-1.44, -1.24, 34.33], [-4.06, -3.61, 33.36], [0.27, -14.0, 32.09], [-4.5, -6.1, 31.06]], "largest_force_eV_per_A": 0.027}, "notes_on_the_results": {"warnings": ["RbHoSe₂'s bare levels, and so the dipole, are those of its partly filled plane, and may be far from a real surface's. So may the line-up, where the crystals hardly bond.", "The joined cell has rearranged, moving an atom of K in K₂Se₃ by 1.3 Å, and another search could end elsewhere."]}, "run_times": ["structure search with the learned potential PET-MAD and D3 (152 atoms): 184 s on 16 vCPUs (Intel Xeon).", "r²SCAN+rVV10 potentials and edges of a bulk crystal in our DFT code, 2 runs (4 to 10 atoms): 6 to 14 s each on 16 vCPUs (AMD EPYC).", "HSE06 band edges of a bulk crystal in our DFT code (4 atoms): 20 s on 16 vCPUs (AMD EPYC).", "HSE06 band edges of a bulk crystal in our DFT code (10 atoms): 18 s on 16 vCPUs (AMD EPYC).", "r²SCAN+rVV10 relaxation of a slab in our DFT code, 3 runs (72 to 152 atoms): 112 to 680 s each on 16 vCPUs (AMD EPYC).", "r²SCAN+rVV10 single point of a slab in our DFT code, 3 runs (72 to 152 atoms): 102 to 433 s each on 16 vCPUs (AMD EPYC)."]}